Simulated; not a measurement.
{"formula": "HfNiGa", "space_group": "P-62c", "property": "Bader charges", "method": {"name": "r²SCAN, with Bader's analysis of the density", "program": "our DFT code", "known_error": "In our tests on over 100 crystals, our DFT code's and VASP's mean charges of an element differed by 0.01 e in the median, and by about 0.3 e at most, in perchlorates, where our DFT code's match a calculation with all the electrons."}, "notes": ["Sites are numbered by element in the order of the structure's list, and are given only where an element's atoms differ by 0.05 e or more.", "A Bader charge is not an oxidation state: in a salt it's usually smaller, and in an alloy it also counts how the atoms share the space.", "Our own script averages the atoms' charges, and gives any maximum of the density on a bond between two like atoms of a non-metal or metalloid to those atoms.", "Electrons between the atoms, as in an electride, count as an atom's unless the density has a maximum there.", "The values leave out spin–orbit coupling."], "structure": {"cell": {"a": 6.826, "c": 6.762}, "sites": [["Hf", "6h", 0.0099, 0.4073, 0.25], ["Ni", "2b", 0, 0, 0.25], ["Ni", "4f", "1/3", "2/3", 0.5201], ["Ga", "6g", 0.7392, 0, 0]], "relaxed_in": "r²SCAN", "starting_structure": "a guess, made by putting other elements into another crystal's structure, and relaxing or resizing it with learned potentials"}, "values": {"mean_charges_e": {"Hf": 1.6, "Ni": -1.23, "Ga": -0.37}, "charges_of_unlike_sites_e": {"Ni1": -0.95, "Ni2": -1.37}, "mean_basin_volumes_Å3": {"Hf": 13.7, "Ni": 16.0, "Ga": 15.8}}, "ground_state": {"method": "r²SCAN", "program": "our DFT code", "energy_above_hull_meV_per_atom": 0, "magnetic_order": "none"}, "run_times": {"this_property": ["Our DFT code, r²SCAN single point with Bader charges (18 atoms, 8×8×8 k-mesh): 85 s on 16 vCPUs (Intel Xeon)."]}}